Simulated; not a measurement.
{"material": "R-3 ZnPdF₆(01-12) on Pnnm FeAs₂(010)", "family": "junctions of semiconductors and insulators", "design": {"substrate": "FeAs2", "film": "ZnPdF6", "fit": 1}, "method": "One abrupt interface between two stoichiometric slabs in vacuum, at 0 K, with the film strained to the substrate. Indices are on the axes of each space group's standard setting. Each crystal was relaxed beforehand in r²SCAN+rVV10 in VASP. The learned potential PET-MAD ranked its faces and endings, and with D3 chose the arrangement, and but for magnetic metals and some other magnets set the film's thinning and inner displacements and each slab's far face, which DFT holds as they are. r²SCAN+rVV10 in our DFT code (PAW, 480 eV, dipole correction) relaxed up to 6 Å on each side of the interface, and the same atoms of each slab alone, for up to three pairs of endings. The values are those of the pair with the highest work of separation less the cost of its two cuts, which is the potential's less what the bare slabs gain in DFT. Band edges are those of the unstrained bulk crystals in HSE06, plus any spin–orbit shift from r²SCAN in VASP, lined up by the atoms' potentials in each slab's middle, and followed to the interface along any field there.", "check_against_measurements": {"summary": "The valence offsets were compared with published measurements on 103 pairs, whatever face was measured, and the conduction offsets on 40, many of them derived from measured gaps. They were 0.91 and 0.93 eV off (root mean square). Half of the valence offsets were within 0.38 eV, but 19 missed by over 1 eV, and the worst by 3.9 eV. Sorted afterwards, those with a face that is said to be made neutral by a partly filled plane, or with a warning of a field, did no better than predicting no change, and those with a gap of over 6 eV were about 1.2 eV off. The work and the dipole are unchecked. About a fifth of the library was added after this comparison: most of its magnets, ordered alloys and semimetals, every crystal of over 24 atoms, and those with Pr, Nd or a noble gas.", "properties": {"valence offset": {"bar": "missed, with a mean error in a change of 0.92 eV, against a bar of 0.35 and 1.76 for predicting no change", "least_change_taken_as_resolved": "0.95 eV"}, "conduction offset": {"bar": "missed, with a mean error in a change of 0.70 eV, against a bar of 0.35 and 1.42 for predicting no change", "least_change_taken_as_resolved": "0.95 eV"}}}, "known_limit": "Our DFT code often warns that a k-mesh, which is shifted off Γ, lacks the crystal's symmetry. For 107 bulk crystals with that warning, the HSE06 gaps were within 0.1 eV of VASP's. Its effect on the slabs is untested.", "warnings": ["FeAs₂ is taken to have no magnetic order, and so has no spin here, whether or not r²SCAN would give it a moment.", "Nothing tests how far the two crystals would react in time, or whether this interface could be grown. Other faces, endings or oxygen contents can give very different values."], "caution": "Some of these results are doubtful; see the notes after them.", "substrate": {"formula": "FeAs2", "space_group": "Pnnm", "lattice_lengths_A": [5.241, 5.952, 2.864], "face": "(010)", "cells_in_the_ending": 1, "outer_planes_before_relaxing": "As, Fe at 0.8 Å, As at 1.6 Å, As at 3.0 Å", "on_the_relaxed_bare_face": "each element's outermost atom lies at a depth of 0.0 Å for As and 1.0 Å for Fe", "hse06_gap_eV": 1.32, "r2scan_rvv10_gap_without_spin_orbit_coupling_eV": 0.52, "spin_orbit_coupling_included": true, "bare_ionisation_energy_eV": 5.92, "bare_electron_affinity_eV": 4.59}, "film": {"formula": "ZnPdF6", "space_group": "R-3", "lattice_lengths_A": [4.864, 4.864, 13.649], "face": "(01-12)", "cells_in_the_ending": 1, "outer_planes_before_relaxing": "F, F₂ at 1.2 Å, ZnPd at 1.7 Å, F₂ at 2.3 Å (the cut goes through a plane of F₂, and leaves it partly filled, with F)", "on_the_relaxed_bare_face": "each element's outermost atom lies at a depth of 0.0 Å for F, 1.7 Å for Pd and 1.9 Å for Zn", "note": "The lattice lengths are the unstrained crystal's, and the bare levels the strained film's.", "hse06_gap_eV": 3.9, "r2scan_rvv10_gap_without_spin_orbit_coupling_eV": 2.19, "spin_orbit_coupling_included": true, "bare_ionisation_energy_eV": 11.07, "bare_electron_affinity_eV": 7.17}, "fit": "3 cells of ZnPdF₆(01-12) on 5 of FeAs₂(010), with [01-1-1] along [100], in 75.0 Å² and 264 atoms; the film is strained by −1.9% and −2.0% in the plane and +1.0% along its normal", "values": {"valence_offset_eV": -2.41, "conduction_offset_eV": 0.16, "work_of_separation_J_per_m2": 1.4, "shortest_distance_across_A": 1.79, "interface_dipole_eV": 2.75, "alignment": "straddling (type I), with the lower conduction edge in FeAs₂ and the higher valence edge in FeAs₂"}, "standard_errors": {}, "definitions": {"valence_offset_eV": "The film's valence edge less the substrate's.", "conduction_offset_eV": "The film's conduction edge less the substrate's.", "work_of_separation_J_per_m2": "The energy to part the interface into two relaxed slabs, with the film still strained.", "shortest_distance_across_A": "The shortest distance between an atom of the substrate and one of the film.", "interface_dipole_eV": "How far joining raises the film's levels against the substrate's, from where a common vacuum level puts them."}, "search": ["the learned potential PET-MAD, with D3's dispersion, relaxed 32 placings, and has a work of separation of 1.82 J/m² for this one", "FeAs₂ ends, before relaxing and in one cell of its face, in As, Fe at 0.8 Å, As at 1.6 Å, As at 3.0 Å", "ZnPdF₆ ends, before relaxing and in one cell of its face, in F, F₂ at 1.2 Å, ZnPd at 1.7 Å, F₂ at 2.3 Å (the cut goes through a plane of F₂, and leaves it partly filled, with F)"], "other_endings": [], "bonding": "shortest distance across 1.79 Å (F–As, the film's atom first); contacts within 1.17 times their covalent radii and 0.7 Å of both atoms' shortest: F–As 5.3 per nm² at 1.79–1.83 Å, F–Fe 4.0 per nm² at 1.90–2.05 Å", "structure": {"cell_A": [[0.0, 5.241, 0.0], [-14.318, 0.0, 0.0], [0.0, 0.0, 60.48]], "symbols": "As Fe As As Fe As As Fe As As Fe As As Fe As As Fe As As Fe As As Fe As As Fe As As Fe As As Fe As As Fe As As Fe As As Fe As As Fe As As Fe As As Fe As As Fe As As Fe As As Fe As As Fe As As Fe As As Fe As As Fe As As Fe As As Fe As As Fe As As Fe As As Fe As As Fe As As Fe As As Fe As As Fe As As Fe As As Fe As As Fe As As Fe As As Fe As As Fe As As Fe As F F F Zn Pd F F F F F F Zn Pd F F F F F F Zn Pd F F F F F F Zn Pd F F F F F F Zn Pd F F F F F F Zn Pd F F F F F F Zn Pd F F F F F F Zn Pd F F F F F F Zn Pd F F F F F F Zn Pd F F F F F F Zn Pd F F F F F F Zn Pd F F F F F F Zn Pd F F F F F F Zn Pd F F F F F F Zn Pd F F F F F F Zn Pd F F F F F F Zn Pd F F F F F F Zn Pd F F F", "substrate_atoms": 120, "positions_from_the_learned_potential_A": [[-11.45, 4.29, 7.57], [-10.02, 2.69, 8.53], [-11.45, 0.96, 9.21], [-10.02, 3.56, 10.6], [-11.45, 0.0, 11.39], [-10.02, 1.67, 12.2], [-11.45, 4.31, 13.52], [-10.02, 2.62, 14.34], [-11.45, 0.94, 15.16], [-10.02, 3.56, 16.5], [-11.45, 0.0, 17.32], [-10.02, 1.69, 18.13], [-11.45, 4.31, 19.47], [-10.02, 2.62, 20.29], [-11.45, 0.94, 21.11], [-10.02, 3.56, 22.45], [-11.45, 0.0, 23.27], [-10.02, 1.69, 24.09], [-11.45, 4.3, 25.41], [-10.03, 2.62, 26.23], [-11.46, 0.93, 27.03], [-10.01, 3.64, 28.33], [-11.46, 0.03, 29.19], [-10.0, 1.67, 29.79], [-8.59, 4.29, 7.57], [-7.16, 2.69, 8.53], [-8.59, 0.96, 9.21], [-7.16, 3.56, 10.6], [-8.59, 0.0, 11.39], [-7.16, 1.67, 12.2], [-8.59, 4.31, 13.52], [-7.16, 2.62, 14.34], [-8.59, 0.94, 15.16], [-7.16, 3.56, 16.5], [-8.59, 0.0, 17.32], [-7.16, 1.69, 18.13], [-8.59, 4.31, 19.47], [-7.16, 2.62, 20.29], [-8.59, 0.94, 21.11], [-7.16, 3.56, 22.45], [-8.59, 0.0, 23.27], [-7.16, 1.69, 24.09], [-8.59, 4.29, 25.39], [-7.16, 2.63, 26.21], [-8.58, 0.94, 27.0], [-7.18, 3.57, 28.35], [-8.56, 0.06, 29.07], [-7.22, 1.74, 29.98], [-5.72, 4.29, 7.57], [-4.3, 2.69, 8.53], [-5.72, 0.96, 9.21], [-4.29, 3.56, 10.6], [-5.72, 0.0, 11.39], [-4.29, 1.67, 12.2], [-5.73, 4.31, 13.52], [-4.3, 2.62, 14.34], [-5.73, 0.94, 15.16], [-4.3, 3.56, 16.5], [-5.73, 0.0, 17.32], [-4.3, 1.69, 18.13], [-5.73, 4.31, 19.47], [-4.3, 2.62, 20.29], [-5.73, 0.94, 21.11], [-4.3, 3.56, 22.45], [-5.73, 0.0, 23.27], [-4.3, 1.69, 24.09], [-5.73, 4.3, 25.42], [-4.3, 2.62, 26.24], [-5.74, 0.93, 27.05], [-4.33, 3.62, 28.36], [-5.84, 0.05, 29.21], [-4.32, 1.66, 29.78], [-2.86, 4.29, 7.57], [-1.43, 2.69, 8.53], [-2.86, 0.96, 9.21], [-1.43, 3.56, 10.6], [-2.86, 0.0, 11.39], [-1.43, 1.67, 12.2], [-2.86, 4.31, 13.52], [-1.43, 2.62, 14.34], [-2.86, 0.94, 15.16], [-1.43, 3.56, 16.5], [-2.86, 0.0, 17.32], [-1.43, 1.69, 18.13], [-2.86, 4.31, 19.47], [-1.43, 2.62, 20.29], [-2.86, 0.94, 21.11], [-1.43, 3.56, 22.45], [-2.86, 0.0, 23.27], [-1.43, 1.69, 24.09], [-2.87, 4.3, 25.42], [-1.44, 2.61, 26.23], [-2.87, 0.92, 27.05], [-1.4, 3.62, 28.3], [-2.78, 5.23, 29.2], [-1.42, 1.66, 29.83], [-14.31, 4.29, 7.57], [-12.89, 2.69, 8.53], [-14.31, 0.96, 9.21], [-12.88, 3.56, 10.6], [-14.32, 0.0, 11.39], [-12.88, 1.67, 12.2], [0.0, 4.31, 13.52], [-12.89, 2.62, 14.34], [0.0, 0.94, 15.16], [-12.89, 3.56, 16.5], [0.0, 0.0, 17.32], [-12.89, 1.69, 18.13], [0.0, 4.31, 19.47], [-12.89, 2.62, 20.29], [0.0, 0.94, 21.11], [-12.89, 3.56, 22.45], [0.0, 0.0, 23.27], [-12.89, 1.69, 24.09], [-0.0, 4.28, 25.39], [-12.88, 2.62, 26.22], [-14.31, 0.93, 26.99], [-12.88, 3.62, 28.33], [-14.31, 0.04, 29.07], [-12.91, 1.69, 29.8], [-0.16, 4.82, 52.91], [-2.64, 4.07, 51.82], [-3.37, 1.45, 51.83], [-1.89, 2.47, 51.02], [-13.73, 5.05, 51.22], [-0.2, 3.4, 50.64], [-0.96, 0.79, 50.65], [-3.42, 0.08, 49.43], [-2.61, 2.68, 49.21], [-0.24, 1.99, 48.13], [-1.03, 4.58, 48.1], [-13.7, 0.3, 47.56], [-1.79, 2.93, 47.5], [-2.54, 1.27, 46.92], [-3.35, 3.85, 46.91], [-1.03, 3.16, 45.75], [-0.14, 0.52, 45.64], [-2.6, 5.08, 44.49], [-3.41, 2.42, 44.47], [-1.78, 3.38, 43.89], [-13.72, 0.76, 43.89], [-0.15, 4.34, 43.3], [-0.96, 1.68, 43.29], [-3.42, 0.99, 42.13], [-2.53, 3.59, 42.02], [-0.22, 2.91, 40.87], [-1.03, 0.25, 40.85], [-13.71, 1.21, 40.27], [-1.78, 3.83, 40.27], [-2.54, 2.17, 39.68], [-3.35, 4.75, 39.67], [-1.03, 4.06, 38.51], [-0.14, 1.43, 38.4], [-2.6, 0.74, 37.25], [-3.41, 3.32, 37.23], [-1.77, 4.27, 36.67], [-13.71, 1.66, 36.65], [-0.19, 0.05, 35.98], [-0.95, 2.59, 36.0], [-3.32, 1.99, 34.92], [-2.51, 4.67, 34.82], [-0.71, 3.34, 33.4], [-1.41, 1.77, 31.62], [-14.16, 1.71, 33.3], [-2.3, 4.43, 32.92], [-4.38, 2.49, 31.37], [-3.75, 0.42, 32.51], [-2.3, 4.24, 30.88], [-4.93, 4.82, 52.91], [-7.41, 4.07, 51.82], [-8.14, 1.45, 51.83], [-6.66, 2.47, 51.02], [-4.18, 5.05, 51.22], [-4.97, 3.4, 50.64], [-5.73, 0.79, 50.65], [-8.19, 0.08, 49.43], [-7.38, 2.68, 49.21], [-5.01, 1.99, 48.13], [-5.8, 4.58, 48.1], [-4.15, 0.3, 47.56], [-6.56, 2.93, 47.5], [-7.31, 1.27, 46.92], [-8.12, 3.85, 46.91], [-5.81, 3.16, 45.75], [-4.92, 0.52, 45.64], [-7.38, 5.08, 44.49], [-8.19, 2.42, 44.47], [-6.56, 3.38, 43.89], [-4.17, 0.76, 43.89], [-4.93, 4.34, 43.3], [-5.73, 1.68, 43.29], [-8.19, 0.99, 42.13], [-7.3, 3.59, 42.02], [-4.99, 2.91, 40.87], [-5.8, 0.25, 40.85], [-4.17, 1.21, 40.27], [-6.56, 3.83, 40.27], [-7.31, 2.17, 39.68], [-8.12, 4.75, 39.67], [-5.81, 4.06, 38.51], [-4.92, 1.43, 38.4], [-7.38, 0.74, 37.25], [-8.19, 3.32, 37.23], [-6.55, 4.28, 36.67], [-4.16, 1.67, 36.67], [-4.97, 0.05, 35.98], [-5.7, 2.61, 35.98], [-8.18, 1.85, 34.9], [-7.45, 4.46, 34.77], [-5.21, 3.74, 33.52], [-6.18, 1.11, 33.41], [-4.47, 1.96, 33.42], [-6.85, 4.62, 32.94], [-7.66, 2.97, 32.35], [-8.49, 0.33, 32.39], [-6.09, 4.55, 31.0], [-9.7, 4.82, 52.91], [-12.19, 4.07, 51.82], [-12.91, 1.45, 51.83], [-11.44, 2.47, 51.02], [-8.96, 5.05, 51.22], [-9.74, 3.4, 50.64], [-10.51, 0.79, 50.65], [-12.96, 0.08, 49.43], [-12.15, 2.68, 49.21], [-9.78, 1.99, 48.13], [-10.57, 4.58, 48.1], [-8.93, 0.3, 47.56], [-11.33, 2.93, 47.5], [-12.08, 1.27, 46.92], [-12.89, 3.85, 46.91], [-10.58, 3.16, 45.75], [-9.69, 0.52, 45.64], [-12.15, 5.08, 44.49], [-12.96, 2.42, 44.47], [-11.33, 3.38, 43.89], [-8.94, 0.76, 43.89], [-9.7, 4.34, 43.3], [-10.51, 1.68, 43.29], [-12.97, 0.99, 42.13], [-12.08, 3.59, 42.02], [-9.76, 2.91, 40.87], [-10.57, 0.25, 40.85], [-8.94, 1.21, 40.27], [-11.33, 3.83, 40.27], [-12.08, 2.17, 39.68], [-12.89, 4.75, 39.67], [-10.58, 4.06, 38.51], [-9.69, 1.43, 38.4], [-12.15, 0.74, 37.25], [-12.96, 3.32, 37.23], [-11.33, 4.27, 36.66], [-8.95, 1.65, 36.67], [-9.74, 0.03, 36.0], [-10.5, 2.58, 35.99], [-13.0, 1.91, 34.83], [-12.18, 4.57, 34.83], [-10.09, 3.65, 33.48], [-10.26, 1.98, 31.56], [-9.13, 2.01, 33.28], [-11.77, 4.51, 32.95], [-13.04, 2.39, 31.46], [-13.54, 0.11, 32.5], [-11.32, 4.42, 30.96]], "relaxed_positions_A": [[-11.45, 4.29, 7.57], [-10.02, 2.69, 8.53], [-11.45, 0.96, 9.21], [-10.02, 3.56, 10.6], [-11.45, 0.0, 11.39], [-10.02, 1.67, 12.2], [-11.45, 4.31, 13.52], [-10.02, 2.62, 14.34], [-11.45, 0.94, 15.16], [-10.02, 3.56, 16.5], [-11.45, 0.0, 17.32], [-10.02, 1.69, 18.13], [-11.45, 4.31, 19.47], [-10.02, 2.62, 20.29], [-11.45, 0.94, 21.11], [-10.02, 3.56, 22.45], [-11.45, 0.0, 23.27], [-10.02, 1.69, 24.09], [-11.44, 4.29, 25.42], [-10.01, 2.61, 26.27], [-11.44, 0.93, 27.05], [-9.99, 3.65, 28.38], [-11.45, 0.05, 29.26], [-9.94, 1.66, 29.77], [-8.59, 4.29, 7.57], [-7.16, 2.69, 8.53], [-8.59, 0.96, 9.21], [-7.16, 3.56, 10.6], [-8.59, 0.0, 11.39], [-7.16, 1.67, 12.2], [-8.59, 4.31, 13.52], [-7.16, 2.62, 14.34], [-8.59, 0.94, 15.16], [-7.16, 3.56, 16.5], [-8.59, 0.0, 17.32], [-7.16, 1.69, 18.13], [-8.59, 4.31, 19.47], [-7.16, 2.62, 20.29], [-8.59, 0.94, 21.11], [-7.16, 3.56, 22.45], [-8.59, 0.0, 23.27], [-7.16, 1.69, 24.09], [-8.57, 4.28, 25.41], [-7.15, 2.62, 26.22], [-8.55, 0.93, 27.02], [-7.14, 3.52, 28.39], [-8.49, 0.06, 29.12], [-7.15, 1.71, 30.11], [-5.72, 4.29, 7.57], [-4.3, 2.69, 8.53], [-5.72, 0.96, 9.21], [-4.29, 3.56, 10.6], [-5.72, 0.0, 11.39], [-4.29, 1.67, 12.2], [-5.73, 4.31, 13.52], [-4.3, 2.62, 14.34], [-5.73, 0.94, 15.16], [-4.3, 3.56, 16.5], [-5.73, 0.0, 17.32], [-4.3, 1.69, 18.13], [-5.73, 4.31, 19.47], [-4.3, 2.62, 20.29], [-5.73, 0.94, 21.11], [-4.3, 3.56, 22.45], [-5.73, 0.0, 23.27], [-4.3, 1.69, 24.09], [-5.73, 4.3, 25.41], [-4.29, 2.62, 26.24], [-5.74, 0.93, 27.03], [-4.31, 3.62, 28.36], [-5.79, 0.04, 29.17], [-4.33, 1.66, 29.76], [-2.86, 4.29, 7.57], [-1.43, 2.69, 8.53], [-2.86, 0.96, 9.21], [-1.43, 3.56, 10.6], [-2.86, 0.0, 11.39], [-1.43, 1.67, 12.2], [-2.86, 4.31, 13.52], [-1.43, 2.62, 14.34], [-2.86, 0.94, 15.16], [-1.43, 3.56, 16.5], [-2.86, 0.0, 17.32], [-1.43, 1.69, 18.13], [-2.86, 4.31, 19.47], [-1.43, 2.62, 20.29], [-2.86, 0.94, 21.11], [-1.43, 3.56, 22.45], [-2.86, 0.0, 23.27], [-1.43, 1.69, 24.09], [-2.87, 4.28, 25.41], [-1.43, 2.61, 26.26], [-2.88, 0.93, 27.04], [-1.42, 3.65, 28.32], [-2.81, 5.25, 29.23], [-1.43, 1.67, 29.81], [-14.31, 4.29, 7.57], [-12.89, 2.69, 8.53], [-14.31, 0.96, 9.21], [-12.88, 3.56, 10.6], [-14.32, 0.0, 11.39], [-12.88, 1.67, 12.2], [0.0, 4.31, 13.52], [-12.89, 2.62, 14.34], [0.0, 0.94, 15.16], [-12.89, 3.56, 16.5], [0.0, 0.0, 17.32], [-12.89, 1.69, 18.13], [0.0, 4.31, 19.47], [-12.89, 2.62, 20.29], [0.0, 0.94, 21.11], [-12.89, 3.56, 22.45], [0.0, 0.0, 23.27], [-12.89, 1.69, 24.09], [0.01, 4.27, 25.4], [-12.87, 2.62, 26.26], [-14.3, 0.93, 27.01], [-12.85, 3.64, 28.37], [-14.31, 0.05, 29.14], [-12.88, 1.68, 29.8], [-0.3, 4.78, 53.0], [-2.79, 4.03, 51.91], [-3.52, 1.41, 51.91], [-2.04, 2.43, 51.11], [-13.88, 5.02, 51.31], [-0.35, 3.36, 50.73], [-1.11, 0.75, 50.74], [-3.56, 0.04, 49.51], [-2.76, 2.65, 49.3], [-0.38, 1.95, 48.22], [-1.17, 4.54, 48.19], [-13.85, 0.26, 47.64], [-1.94, 2.89, 47.58], [-2.69, 1.23, 47.01], [-3.49, 3.81, 46.99], [-1.18, 3.12, 45.84], [-0.29, 0.48, 45.73], [-2.75, 5.04, 44.57], [-3.56, 2.38, 44.56], [-1.93, 3.34, 43.98], [-13.86, 0.72, 43.97], [-0.3, 4.3, 43.39], [-1.11, 1.64, 43.37], [-3.57, 0.95, 42.22], [-2.68, 3.56, 42.11], [-0.37, 2.87, 40.95], [-1.17, 0.21, 40.93], [-13.86, 1.17, 40.36], [-1.93, 3.79, 40.35], [-2.69, 2.13, 39.77], [-3.49, 4.72, 39.75], [-1.18, 4.02, 38.6], [-0.29, 1.39, 38.49], [-2.75, 0.7, 37.33], [-3.56, 3.28, 37.31], [-1.93, 4.25, 36.71], [-13.86, 1.62, 36.72], [-0.31, -0.01, 36.09], [-1.1, 2.55, 36.1], [-3.47, 1.94, 35.02], [-2.63, 4.63, 34.88], [-0.8, 3.32, 33.48], [-1.36, 1.8, 31.59], [-14.11, 1.77, 33.24], [-2.34, 4.47, 32.97], [-4.33, 2.53, 31.33], [-3.72, 0.53, 32.55], [-2.23, 4.31, 30.96], [-5.08, 4.78, 53.0], [-7.56, 4.03, 51.91], [-8.29, 1.41, 51.91], [-6.81, 2.43, 51.11], [-4.33, 5.02, 51.31], [-5.12, 3.36, 50.73], [-5.88, 0.75, 50.74], [-8.34, 0.04, 49.51], [-7.53, 2.65, 49.3], [-5.16, 1.95, 48.22], [-5.95, 4.54, 48.19], [-4.3, 0.26, 47.64], [-6.71, 2.89, 47.58], [-7.46, 1.23, 47.01], [-8.27, 3.81, 46.99], [-5.95, 3.12, 45.84], [-5.06, 0.48, 45.73], [-7.52, 5.04, 44.57], [-8.33, 2.38, 44.56], [-6.7, 3.34, 43.98], [-4.32, 0.72, 43.97], [-5.07, 4.3, 43.39], [-5.88, 1.64, 43.37], [-8.34, 0.95, 42.22], [-7.45, 3.56, 42.11], [-5.14, 2.87, 40.95], [-5.95, 0.21, 40.93], [-4.32, 1.17, 40.36], [-6.7, 3.79, 40.35], [-7.46, 2.13, 39.77], [-8.27, 4.72, 39.75], [-5.95, 4.02, 38.6], [-5.06, 1.39, 38.49], [-7.52, 0.7, 37.33], [-8.33, 3.28, 37.31], [-6.71, 4.25, 36.69], [-4.3, 1.63, 36.75], [-5.07, -0.01, 36.12], [-5.84, 2.56, 36.1], [-8.31, 1.79, 35.02], [-7.56, 4.37, 34.96], [-5.18, 3.86, 33.54], [-6.2, 1.24, 33.58], [-4.5, 2.09, 33.4], [-6.87, 4.76, 32.99], [-7.67, 3.12, 32.33], [-8.58, 0.43, 32.48], [-5.94, 4.54, 30.91], [-9.85, 4.78, 53.0], [-12.33, 4.03, 51.91], [-13.06, 1.41, 51.91], [-11.58, 2.43, 51.11], [-9.11, 5.02, 51.31], [-9.89, 3.36, 50.73], [-10.65, 0.75, 50.74], [-13.11, 0.04, 49.51], [-12.3, 2.65, 49.3], [-9.93, 1.95, 48.22], [-10.72, 4.54, 48.19], [-9.07, 0.26, 47.64], [-11.48, 2.89, 47.58], [-12.23, 1.23, 47.01], [-13.04, 3.81, 46.99], [-10.73, 3.12, 45.84], [-9.84, 0.48, 45.73], [-12.3, 5.04, 44.57], [-13.11, 2.38, 44.56], [-11.48, 3.34, 43.98], [-9.09, 0.72, 43.97], [-9.85, 4.3, 43.39], [-10.65, 1.64, 43.37], [-13.11, 0.95, 42.22], [-12.22, 3.56, 42.11], [-9.91, 2.87, 40.95], [-10.72, 0.21, 40.93], [-9.09, 1.17, 40.36], [-11.48, 3.79, 40.35], [-12.23, 2.13, 39.77], [-13.04, 4.72, 39.75], [-10.73, 4.02, 38.6], [-9.84, 1.39, 38.49], [-12.3, 0.7, 37.33], [-13.11, 3.28, 37.31], [-11.49, 4.24, 36.69], [-9.09, 1.62, 36.76], [-9.88, -0.01, 36.13], [-10.65, 2.54, 36.11], [-13.13, 1.85, 34.88], [-12.32, 4.51, 34.87], [-10.19, 3.62, 33.6], [-10.19, 2.1, 31.48], [-9.03, 2.14, 33.3], [-11.83, 4.5, 33.0], [-13.04, 2.43, 31.46], [-13.57, 0.12, 32.47], [-11.27, 4.48, 31.05]], "largest_force_eV_per_A": 0.033}, "notes_on_the_results": {"warnings": ["ZnPdF₆'s bare levels, and so the dipole, are those of its partly filled plane, and may be far from a real surface's. So may the line-up, where the crystals hardly bond.", "The joined cell has next to no gap in r²SCAN, so the offsets depend on how the states there are filled.", "The joined cell has rearranged, moving an atom of F in ZnPdF₆ by 2.5 Å, and another search could end elsewhere.", "The crystals have begun to react or mix, and the values include that. These atoms have lost at least half of their shortest bonds to their own crystal, and are bonded to the other: 4 F of ZnPdF₆ (from Pd to As)."]}, "run_times": ["structure search with the learned potential PET-MAD and D3 (264 atoms): 709 s on 16 vCPUs (AMD EPYC).", "r²SCAN+rVV10 potentials and edges of a bulk crystal in our DFT code, 2 runs (6 to 8 atoms): 8 to 11 s each on 16 vCPUs (AMD EPYC).", "HSE06 band edges of a bulk crystal in our DFT code, 2 runs (6 to 8 atoms): 8 to 15 s each on 16 vCPUs (AMD EPYC).", "r²SCAN+rVV10 relaxation of a slab in our DFT code, 4 runs (120 to 264 atoms): 243 to 3,635 s each on 16 vCPUs (AMD EPYC, Intel Xeon).", "r²SCAN+rVV10 single point of a slab in our DFT code, 3 runs (120 to 264 atoms): 75 to 1,765 s each on 16 vCPUs (AMD EPYC, Intel Xeon)."]}